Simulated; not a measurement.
{"formula": "Mn2Pd5As", "space_group": "Pbam", "property": "plasma frequency and Fermi velocity", "method": {"name": "r²SCAN", "program": "The DFT code and BoltzTraP2 26.3.1", "known_error": "In our tests on 28 metals, its plasma frequencies missed the measured ones by 13% in the median and were mostly too high, most of all in the magnets Fe and FeSn, at 1.7 and 2.6 times the measured."}, "notes": ["BoltzTraP2 interpolated the bands from 396 irreducible k-points. The sums over the Fermi surface are at 300 K, without spin–orbit coupling. The plasma frequency is Drude's, unscreened. All electrons are taken to have one mean free path λ, which isn't calculated. Correlations that make electrons heavier are left out.", "These are the figures of the magnetic order that is given, and can change much with that order.", "The remaining notes are on the crystal's structure and ground state.", "r²SCAN can give a metal moments that are too large, or that the real one lacks, and can choose the wrong order."], "structure": {"cell": {"a": 5.464, "b": 10.658, "c": 4.132}, "sites": [["Mn", "4g", 0.1713, 0.1435, 0], ["Pd", "2b", 0, 0, 0.5], ["Pd", "4g", 0.188, 0.3948, 0], ["Pd", "4h", 0.0735, 0.7392, 0.5], ["As", "2d", 0, 0.5, 0.5]], "relaxed_in": "r²SCAN", "starting_structure": "a guess, made by putting other elements into another crystal's structure, and relaxing or resizing it with learned potentials"}, "values": {"plasma_frequency_eV": 3.17, "rms_fermi_velocity_1e5_m_per_s": 3.79, "resistivity_times_mean_free_path_1e-16_ohm_m2": 20.1, "lowest_plasma_frequency_eV": 2.69, "highest_plasma_frequency_eV": 3.52, "resistivity_times_mean_free_path_along_best_axis_1e-16_ohm_m2": 16.5, "resistivity_times_mean_free_path_along_worst_axis_1e-16_ohm_m2": 27.3}, "ground_state": {"method": "r²SCAN", "program": "dft", "energy_above_hull_meV_per_atom": 20, "magnetic_order": "antiferromagnetic"}, "notes_on_the_results": {"notes": ["The plasma frequency is 3.52 eV along c, 3.24 along a and 2.69 along b, with a root mean square of 3.17. On their own k-mesh, these sums have 0.40 states per eV and atom at the Fermi level.", "The resistivity times λ is 16.5 × 10⁻¹⁶ Ω m² along c, 19.2 along a and 27.3 along b, with a harmonic mean of 20.1."]}, "run_times": {"this_property": ["r²SCAN single point with band energies, 6 runs (16 atoms, 378 k-points, spin-polarised): from 49 s (bands at 64 k-points) to 4.8 min (bands at 165 k-points) on 16 vCPUs, summing to 14 min.", "BoltzTraP2, band interpolation and Boltzmann transport, 3 runs (16 atoms): from 4 s (14 bands, 396 irreducible k-points) to 5 s (14 bands, 165 irreducible k-points) on 4 vCPUs (AMD EPYC), summing to 14 s.", "Together these used 3.7 vCPU-hours."]}}